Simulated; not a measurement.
{"title": "Electromigration barriers: the Mo antisite with a vacancy in Mo3Al", "crystal": {"formula": "Mo3Al", "structure": "A15", "space group": "Pm-3n (223)", "r²SCAN conventional cell's edges in Å, and its angles": [4.946, 4.946, 4.946, 90.0, 90.0, 90.0]}, "method": "Plane-wave PAW DFT in our DFT code, in a periodic cell of 128 sites, at the perfect crystal's lattice at 0 K, with no spin–orbit coupling or zero-point energy. The learned potential PET-MAD proposed the starting structures, and gives none of the values. Structures and vibrations are r²SCAN's, without spin, with 0.25 eV of Gaussian smearing and k-points about 0.22 Å⁻¹ apart. Energies are single points on an interpolated mesh that is three times as fine, extrapolated from 0.15 eV of smearing to none, each with a search for lower electronic and magnetic states at 0.32 Å⁻¹. PBEsol and RPBE take those structures, scaled to their own volumes of the crystal. The smooth cutoff's middle is 450 eV in r²SCAN and 360 eV in the others. Each energy is corrected to zero pressure, by r²SCAN's stress and bulk modulus. The vibrations of form 2, the saddle of hop 7 and the saddle of hop 10 were run separately, in 62 minutes on an H100, and aren't among its listed runs.", "lab_check": "This method missed its lab check. The main method differed from the measured values of 12 energies of vacancies' formation and migration by 12% on average; 5 elements' activation energies of self-diffusion by 3% on average; 5 elements' diffusion coefficients at high temperatures by a factor of 6.9 on average (all too low); 7 tracers' activation energies in compounds by 27% on average (5 too high); and 4 tracers' diffusion coefficients in compounds by a factor of 110 on average (all too low). Those are in Al, Co, Cu, Mo, MoSi2, Ni2Si, Ni3Al, NiAl, TiAl and W, and we found no firm value for Ru, Rh or Ir. Only the compounds' tracers were outside our limits. Compounds were taken as exactly stoichiometric, though a slight excess of one element can move their energies by more than these misses.", "our_tests": "In r²SCAN, in five or six crystals of high symmetry, cells of over twice the size moved 24 single defects' formation energies by 2% on average (0.13 eV at most), and 10 vacancies' barriers by 2% (0.08 eV). One of those cells' 9 searches for an interstitial missed its lowest form, by 0.2 eV. Denser k-points moved such energies by under 1% on average, and prefactors by up to threefold. A second search, on another potential, repeated 20 of 20 defects' barriers, and VASP's single points differed on 13 by under 1% on average (0.04 eV at most). A search can still miss a lower form or route. ", "about": "As this defect travels it carries 2 Al atoms the other way and 1 Mo atom with it. A migration barrier is the highest saddle of the lowest route found on which the defect advances without end, over the lowest form that has the same atoms, which needn't lie on that route. How much it carries depends on its number too, so the activation energy adds its formation energy, with atoms taken from or given to the bulk. That is an effective energy at 300 °C, with the chemical potentials that the bulk's single defects set at the exact composition. Rates are from classical harmonic transition-state theory, with the forms in equilibrium with each other, and are poor for barriers under about 0.15 eV. All methods use r²SCAN's vibrations of all the free atoms, in which any mode under 1.0 THz counts as that, but for a saddle's unstable one. Diffusion is that of a walk on the listed hops. A hop with no prefactor of its own takes that of r²SCAN's limiting one, and a form with no vibrations of its own takes the entropy of r²SCAN's lowest. The walk's count of parallel paths can be threefold off. The temperatures stand for a working chip, an accelerated test and the hottest step in making its wiring, at zero pressure. The current's force isn't calculated here. Lengths are in Å, volumes in Å³, charges in e and moments in μB. Bader charges are rough, and are left out where the program found their basins unstable.", "search": {"about": "The potential tried hops of near atoms of either element into an empty site, and of two in a chain where one alone fell back. The defect had to stay within about 5 Å across, with at most three further misplaced atoms or empty sites. It sought no saddle over 7 eV. r²SCAN screened the likely hops by single points, and refined the lowest routes by climbing-image elastic bands.", "on the potential": {"forms": 30, "elastic bands": 81}, "in r²SCAN": {"single points": 33, "relaxations": 10, "elastic bands": 10}}, "effective formation energy of its lowest form, eV": {"r²SCAN": 4.43, "PBEsol": 4.47, "RPBE": 4.14, "spread": "0.32 eV, or 7% of their mean size"}, "binding energy of form 1 against its parts far apart (Al vacancy and Mo on Al's site), in eV, positive if bound": {"r²SCAN": 0.02, "PBEsol": 0.02, "RPBE": 0.01}, "supercell": [[9.8923, 9.8923, 0.0], [9.8923, 0.0, 9.8923], [9.8923, -9.8923, 0.0]], "perfect crystal, in r²SCAN": {"Al": {"mean Bader charge": 1.18, "mean Bader volume": 8.3}, "Mo": {"mean Bader charge": -0.39, "mean Bader volume": 17.4}}, "forms, with energies over each method's lowest": [{"form": 1, "energy, eV": {"r²SCAN": 0.0, "PBEsol": 0.0, "RPBE": 0.0}, "in r²SCAN": {"parts": [{"part": "Al vacancy", "neighbours": {"Mo": "12 at 2.70 to 2.72"}, "neighbours in the perfect cell": {"Mo": "12 at 2.76"}, "neighbours' mean Bader charges": {"Mo": -0.26}}, {"part": "Mo on Al's site", "neighbours": {"Mo": "10 at 2.76 to 2.79, 2 at 2.81"}, "Bader charge": -0.04, "Bader volume": 15.5}], "the parts' distances from each other, from an antisite's lattice site": [4.95], "structure": {"elements, in order": "Al30Mo97", "positions": [[12.3735, -7.4181, 2.4754], [4.9464, -4.9049, 0.0001], [7.4164, -2.4677, 2.4682], [7.4162, 2.4679, 2.4682], [4.9469, 0.0, 4.9072], [17.3084, -7.4143, 7.4152], [4.9464, 4.9049, 0.0002], [17.3085, -2.478, 2.477], [9.8919, -4.9274, 0.0], [12.3628, -2.472, 2.472], [9.8929, -4.9461, 4.9462], [12.3737, -2.4743, 7.4171], [9.8533, -0.0001, 0.0001], [12.3627, 2.4721, 2.472], [9.8919, 0.0, 4.9285], [12.3736, 2.4739, 7.4171], [9.8918, 4.9272, -0.0001], [12.3738, 7.4184, 2.4754], [9.8929, 4.9461, 4.9461], [22.2552, -2.4721, 7.4205], [14.8393, -4.9461, 4.9463], [17.3088, -2.468, 7.424], [14.8208, -0.0001, 0.0001], [17.3084, 2.4781, 2.4771], [14.8394, 0.0001, 4.985], [17.3086, 2.4677, 7.4241], [14.8393, 4.9462, 4.9464], [17.3086, 7.4142, 7.4152], [19.7842, 0.0, 4.9637], [22.255, 2.4719, 7.4205], [21.027, 0.0, 2.4892], [3.727, 0.0002, 2.417], [9.896, -7.4066, 1.2316], [19.7873, 2.4632, 3.712], [12.3499, -6.1849, 0.0001], [2.5442, 1.225, 0.0001], [16.0753, 4.9489, 2.4729], [8.6547, -4.9405, 2.4776], [4.9487, -2.4265, 1.2255], [14.8394, 7.4121, 3.7027], [7.368, -1.222, -0.0001], [7.425, -3.699, 0.0001], [6.1708, 0.0001, 2.4207], [8.6468, 0.0, 2.4757], [4.9485, 2.4263, 1.2255], [14.8394, -7.4119, 3.7027], [7.4249, 3.6987, 0.0], [7.3681, 1.2217, 0.0], [25.9639, -0.0001, 7.4244], [8.6601, 0.0, 7.4086], [14.8375, -7.4236, 6.182], [24.728, 2.4849, 8.6571], [17.3119, -6.1833, 4.9425], [7.4134, 1.2369, 4.9426], [16.0753, -4.9488, 2.4728], [8.6547, 4.9405, 2.4775], [14.8356, -2.4851, 1.2355], [14.8375, -2.4686, 3.7105], [17.3041, -1.2333, -0.0001], [7.4235, 6.1761, 0.0001], [11.1301, -4.945, 2.4779], [13.6024, -4.9453, 2.4737], [9.8903, -2.4703, 1.2354], [9.8895, -2.4724, 3.7067], [12.3574, -1.2347, 0.0], [12.3702, -3.7085, 0.0002], [21.0225, 4.9448, 7.4144], [13.6025, -4.9471, 7.4189], [9.8952, -2.4631, 6.1802], [19.7883, 7.4065, 8.6605], [12.3709, -1.2371, 4.9431], [12.3664, -3.709, 4.9475], [11.1258, 0.0, 2.4675], [13.6004, 0.0, 2.479], [9.8902, 2.47, 1.2354], [9.8894, 2.4724, 3.7066], [12.3702, 3.7083, 0.0001], [12.3573, 1.2345, 0.0001], [11.1347, -0.0001, 7.403], [13.6196, -0.0002, 7.4752], [9.8951, 2.4632, 6.1801], [19.7883, -7.4067, 8.6604], [12.3665, 3.7091, 4.9475], [12.3709, 1.2372, 4.943], [11.1302, 4.9451, 2.4778], [13.6024, 4.9454, 2.4737], [9.8961, 7.4065, 1.2316], [19.7874, -2.4631, 3.712], [2.544, -1.2253, 0.0], [12.3499, 6.1845, 0.0002], [21.0225, -4.945, 7.4144], [13.6025, 4.9468, 7.419], [19.7819, -2.4724, 6.1856], [19.7827, -2.4702, 8.6569], [22.2631, -1.2371, 4.9493], [12.3664, 6.1833, 4.9449], [16.0753, -4.9436, 7.4197], [18.5471, -4.9404, 7.4147], [14.8394, -2.4802, 6.1897], [14.8411, -2.4262, 8.667], [17.3058, -1.2368, 4.9497], [17.3119, -3.709, 4.9499], [16.0717, 0.0, 2.468], [18.5525, 0.0001, 2.4836], [14.8355, 2.485, 1.2355], [14.8374, 2.4687, 3.7106], [7.4234, -6.1762, 0.0], [17.3041, 1.2332, 0.0], [16.0633, -0.0001, 7.4719], [18.5393, 0.0, 7.4166], [14.8394, 2.4804, 6.1899], [14.841, 2.4265, 8.667], [17.3119, 3.709, 4.9499], [17.3058, 1.2369, 4.9496], [16.0753, 4.9434, 7.4198], [18.547, 4.9403, 7.4147], [14.8375, 7.4237, 6.182], [24.728, -2.4852, 8.6571], [7.4134, -1.2368, 4.9427], [17.3119, 6.1833, 4.9425], [21.0182, -0.0001, 7.4248], [23.4927, -0.0001, 7.4135], [19.7818, 2.4725, 6.1856], [19.7825, 2.47, 8.6569], [12.3664, -6.1832, 4.9451], [22.2631, 1.2372, 4.9493], [0.0433, -0.0002, -0.0002]]}}}, {"form": 2, "energy, eV": {"r²SCAN": 0.02, "PBEsol": 0.01, "RPBE": 0.01}, "in r²SCAN": {"parts": ["Al vacancy", "Mo on Al's site"], "the parts' distances from each other, from an antisite's lattice site": [4.28], "its vibrations' entropy over form 1's, with thermal expansion, in k": 0.0, "its share of these defects at 300 °C": 0.48}}, {"form": 3, "energy, eV": {"r²SCAN": 0.99, "PBEsol": 0.98, "RPBE": 0.84}, "in r²SCAN": {"parts": ["Mo vacancy", "Mo on Al's site", "Mo on Al's site"], "the parts' distances from each other, from an antisite's lattice site": [2.76, 2.76, 4.28]}}, {"form": 4, "energy, eV": {"r²SCAN": 1.22, "PBEsol": 1.17, "RPBE": 1.02}, "in r²SCAN": {"parts": ["Mo vacancy", "Mo on Al's site", "Mo on Al's site"], "the parts' distances from each other, from an antisite's lattice site": [2.76, 4.46, 4.28]}}, {"form": 5, "energy, eV": {"r²SCAN": 1.27, "PBEsol": 1.21, "RPBE": 1.06}, "in r²SCAN": {"parts": ["Mo vacancy", "Mo on Al's site", "Mo on Al's site"], "the parts' distances from each other, from an antisite's lattice site": [2.76, 4.46, 4.95]}}, {"form": 6, "energy, eV": {"r²SCAN": 2.01, "PBEsol": 1.98, "RPBE": 1.82}, "in r²SCAN": {"parts": ["Al vacancy", "Al on Mo's site", "Mo on Al's site", "Mo on Al's site"], "the parts' distances from each other, from an antisite's lattice site": [2.76, 4.95, 4.28, 2.76, 2.76, 4.28]}}, {"form": 7, "energy, eV": {"r²SCAN": 2.15, "PBEsol": 2.11, "RPBE": 1.94}, "in r²SCAN": {"parts": ["Al vacancy", "Al on Mo's site", "Mo on Al's site", "Mo on Al's site"], "the parts' distances from each other, from an antisite's lattice site": [2.76, 4.28, 4.95, 2.76, 4.46, 4.28]}}, {"form": 8, "energy, eV": {"r²SCAN": 2.23, "PBEsol": 2.16, "RPBE": 2.0}, "in r²SCAN": {"parts": ["Al vacancy", "Al on Mo's site", "Mo on Al's site", "Mo on Al's site"], "the parts' distances from each other, from an antisite's lattice site": [2.76, 4.28, 4.28, 2.76, 4.46, 4.95]}}, {"form": 9, "energy, eV": {"r²SCAN": 2.75, "PBEsol": 2.75, "RPBE": 2.47}, "in r²SCAN": {"parts": ["Mo vacancy", "Al on Mo's site", "Mo on Al's site", "Mo on Al's site", "Mo on Al's site"], "the parts' distances from each other, from an antisite's lattice site": [3.03, 2.76, 2.76, 2.76, 2.76, 2.76, 4.46, 4.28, 4.28, 4.95]}}, {"form": 10, "energy, eV": {"r²SCAN": 2.77, "PBEsol": 2.73, "RPBE": 2.45}, "in r²SCAN": {"parts": ["Mo vacancy", "Al on Mo's site", "Mo on Al's site", "Mo on Al's site", "Mo on Al's site"], "the parts' distances from each other, from an antisite's lattice site": [3.03, 2.76, 4.46, 2.76, 2.76, 2.76, 2.76, 4.28, 4.28, 4.95]}}], "hops, with energies likewise": [{"hop": 1, "from form": 3, "to form": 2, "moves": ["Mo goes 2.59 Å along about ⟨120⟩, from Al's site to Mo's site"], "saddle, eV": {"r²SCAN": 2.32, "PBEsol": 2.26, "RPBE": 2.09}}, {"hop": 2, "from form": 5, "to form": 5, "moves": ["Mo goes 2.24 Å along about ⟨100⟩, from Mo's site to Mo's site"], "saddle, eV": {"r²SCAN": 2.39, "PBEsol": 2.36, "RPBE": 2.13}}, {"hop": 3, "from form": 6, "to form": 3, "moves": ["Al goes 2.59 Å along about ⟨1-20⟩, from Mo's site to Al's site"], "saddle, eV": {"r²SCAN": 2.57, "PBEsol": 2.45, "RPBE": 2.25}}, {"hop": 4, "from form": 4, "to form": 2, "moves": ["Mo goes 2.58 Å along about ⟨1-20⟩, from Al's site to Mo's site"], "saddle, eV": {"r²SCAN": 2.7, "PBEsol": 2.6, "RPBE": 2.41}}, {"hop": 5, "from form": 8, "to form": 5, "moves": ["Al goes 2.61 Å along about ⟨1-20⟩, from Mo's site to Al's site"], "saddle, eV": {"r²SCAN": 2.75, "PBEsol": 2.58, "RPBE": 2.37}}, {"hop": 6, "from form": 7, "to form": 4, "moves": ["Al goes 2.65 Å along about ⟨10-2⟩, from Mo's site to Al's site"], "saddle, eV": {"r²SCAN": 2.81, "PBEsol": 2.64, "RPBE": 2.43}}, {"hop": 7, "from form": 9, "to form": 7, "moves": ["Mo goes 2.55 Å along about ⟨2-10⟩, from Al's site to Mo's site"], "saddle, eV": {"r²SCAN": 3.71, "PBEsol": 3.66, "RPBE": 3.38}, "r²SCAN Vineyard prefactor from form 1, THz": 490.0}, {"hop": 8, "from form": 10, "to form": 10, "moves": ["Mo goes 2.16 Å along about ⟨100⟩, from Mo's site to Mo's site"], "saddle, eV": {"r²SCAN": 3.83, "PBEsol": 3.76, "RPBE": 3.43}}, {"hop": 9, "from form": 8, "to form": 9, "moves": ["Mo goes 2.57 Å along about ⟨012⟩, from Mo's site to Al's site"], "saddle, eV": {"r²SCAN": 3.82, "PBEsol": 3.76, "RPBE": 3.47}, "r²SCAN Vineyard prefactor from form 1, THz": 900.0}, {"hop": 10, "from form": 6, "to form": 10, "moves": ["Mo goes 2.55 Å along about ⟨01-2⟩, from Mo's site to Al's site"], "saddle, eV": {"r²SCAN": 3.96, "PBEsol": 3.89, "RPBE": 3.59}, "r²SCAN Vineyard prefactor from form 1, THz": 1500.0}], "directions": {"in any direction": {"the hops in one period of r²SCAN's route, each in some orientation and sense": [9, 7, 6, 4, 4, 6, 7, 9, 5, 5, 9, 7, 6, 4, 4, 6, 7, 9, 5, 2, 5], "limiting hop": {"r²SCAN": 9, "PBEsol": 9, "RPBE": 9}, "migration barrier, eV": {"r²SCAN": 3.82, "PBEsol": 3.76, "RPBE": 3.47, "spread": "0.35 eV, or 10% of their mean size"}, "activation energy, with its formation, eV": {"r²SCAN": 8.25, "PBEsol": 8.23, "RPBE": 7.61, "spread": "0.64 eV, or 8% of their mean size"}, "r²SCAN migration volume": 5.0, "rates": {"r²SCAN unstable mode, i THz": 3.3, "r²SCAN Vineyard prefactor from form 1, in the fixed cell, THz": 900.0, "prefactor with thermal expansion, as used, THz": 5200.0, "log10 of the passages over one such saddle each way, per second, over the number of defects in the lowest form": {"100 °C": {"r²SCAN": -35.9, "PBEsol": -35.1, "RPBE": -31.2, "spread": 4.7}, "300 °C": {"r²SCAN": -17.9, "PBEsol": -17.4, "RPBE": -14.8, "spread": 3.1}, "400 °C": {"r²SCAN": -12.9, "PBEsol": -12.5, "RPBE": -10.3, "spread": 2.6}}}, "log10 of the defect's own diffusion coefficient at 300 °C, in cm²/s": {"r²SCAN": -33.6, "PBEsol": -33.1, "RPBE": -30.6}, "limiting saddle, in r²SCAN": {"moving atoms": [{"element": "Mo", "off the straight line": 0.13, "neighbours": {"Mo": "1 at 2.42, 1 at 2.58, 1 at 2.64, 1 at 2.73, 1 at 2.89, 2 at 3.05", "Al": "1 at 2.68"}, "Bader charge": 0.0, "Bader volume": 18.1}], "structure": {"elements, in order": "Al30Mo97", "positions": [[13.6208, -10.0403, 2.6462], [4.9367, -4.9366, -0.0016], [7.433, -2.4663, 2.4788], [7.4206, 2.4764, 2.4917], [4.965, -0.006, 4.9637], [17.3212, -7.4155, 7.4286], [4.9522, 4.9696, -0.0087], [17.3011, -2.4791, 2.4779], [9.8876, -4.9127, -0.0074], [12.3636, -2.525, 2.4697], [9.8946, -4.9484, 4.9408], [12.3694, -2.461, 7.4378], [9.9086, 0.0022, -0.0048], [12.3651, 2.4732, 2.4668], [9.8896, 0.0003, 4.9307], [12.3696, 2.4566, 7.4424], [9.8982, 4.9389, -0.0019], [12.3596, 7.391, 2.4646], [9.8881, 4.9386, 4.9416], [22.2609, -2.4711, 7.4167], [14.8315, -4.9584, 4.9373], [17.3152, -2.4728, 7.4171], [14.8276, 0.0025, -0.0053], [17.3099, 2.4854, 2.4911], [14.8376, -0.0014, 4.9375], [17.3148, 2.4748, 7.4185], [14.8398, 4.9424, 4.9405], [17.3141, 7.4195, 7.4222], [19.765, -0.0019, 4.9857], [22.2638, 2.4799, 7.3764], [20.9436, -0.0845, 2.5593], [4.8262, 0.0679, 0.0592], [9.8447, -7.3574, 1.2594], [19.8474, 2.456, 3.7041], [12.3646, -6.1363, -0.0519], [2.4311, 1.6282, 1.108], [16.0786, 4.9487, 2.4742], [8.655, -4.928, 2.4825], [4.9667, -2.4489, 1.2286], [14.8529, 7.4193, 3.7193], [7.4272, -1.2297, -0.0082], [7.4079, -3.7004, 0.0017], [6.2267, 0.0093, 2.4632], [8.6654, 0.0029, 2.4592], [5.012, 2.5186, 1.2476], [14.7864, -7.4502, 3.7058], [7.4192, 3.71, -0.0027], [7.4203, 1.2277, -0.0108], [25.9727, 0.0021, 7.4265], [8.6571, 0.0013, 7.4204], [14.8532, -7.4249, 6.1832], [24.7262, 2.4873, 8.6509], [17.3109, -6.186, 4.9509], [7.4205, 1.2431, 4.9586], [16.0721, -4.9406, 2.4818], [8.6478, 4.9335, 2.4734], [14.8278, -2.484, 1.2404], [14.8279, -2.4777, 3.7088], [17.2993, -1.2366, 0.008], [7.4253, 6.1843, -0.0001], [11.1385, -5.0159, 2.4694], [13.5854, -5.0206, 2.4692], [9.8986, -2.4734, 1.2344], [9.9012, -2.4685, 3.7082], [12.3683, -1.2228, -0.0014], [12.3701, -3.6945, -0.0167], [21.0274, 4.9557, 7.4144], [13.5996, -4.9366, 7.4131], [9.9019, -2.4639, 6.1846], [19.7766, 7.4154, 8.6652], [12.3668, -1.2443, 4.9433], [12.3685, -3.7169, 4.9506], [11.1437, -0.0087, 2.4738], [13.5923, -0.0076, 2.4697], [9.8915, 2.4724, 1.2311], [9.894, 2.4679, 3.7032], [12.368, 3.7219, -0.0084], [12.3693, 1.2503, -0.0129], [11.1255, -0.0148, 7.4057], [13.6138, 0.0005, 7.4238], [9.9065, 2.4613, 6.183], [19.8016, -7.3889, 8.6751], [12.3676, 3.7032, 4.9488], [12.3688, 1.2337, 4.9472], [11.1266, 4.9477, 2.4709], [13.6031, 4.951, 2.4704], [9.8846, 7.4177, 1.2339], [19.7773, -2.4774, 3.7182], [2.4603, -1.0599, 0.0504], [12.3616, 6.2258, -0.0031], [21.0235, -4.9446, 7.3966], [13.6062, 4.9499, 7.3959], [19.7827, -2.4759, 6.186], [19.7904, -2.4705, 8.6483], [22.25, -1.2503, 4.9508], [12.3636, 6.1691, 4.9396], [16.0755, -4.9429, 7.4122], [18.5452, -4.9421, 7.4104], [14.8341, -2.4673, 6.1865], [14.851, -2.4626, 8.6577], [17.3024, -1.242, 4.9457], [17.3033, -3.7114, 4.9502], [16.0541, -0.0017, 2.4641], [18.5091, 0.0005, 2.4885], [14.8367, 2.4828, 1.2343], [14.8378, 2.4724, 3.7043], [7.4183, -6.174, -0.0011], [17.3174, 1.2263, 0.0078], [16.0821, 0.0006, 7.4231], [18.5449, 0.001, 7.431], [14.8312, 2.4659, 6.1844], [14.8444, 2.4976, 8.6657], [17.3129, 3.7124, 4.9524], [17.306, 1.2435, 4.9479], [16.0807, 4.9515, 7.409], [18.5496, 4.9468, 7.4136], [14.8446, 7.4205, 6.1932], [24.7258, -2.4731, 8.6511], [7.4212, -1.2389, 4.9552], [17.3181, 6.1858, 4.9496], [21.0327, 0.0075, 7.4111], [23.4929, 0.0099, 7.4092], [19.7865, 2.4711, 6.1776], [19.7954, 2.4798, 8.6482], [12.3563, -6.1937, 4.8844], [22.2534, 1.2565, 4.8731], [0.0657, 0.0595, -0.0009]]}}}}, "for reference, copper's vacancy, calculated alike": {"migration barrier, eV": {"r²SCAN": 0.81, "PBEsol": 0.82, "RPBE": 0.69}, "activation energy, with its formation, eV": {"r²SCAN": 1.96, "PBEsol": 2.07, "RPBE": 1.68}}, "run_times": ["r²SCAN relaxation of the crystal, and its stresses in each functional, in our DFT code (8 atoms): 27 s on 16 vCPUs (AMD EPYC).", "r²SCAN relaxation in our DFT code, 8 runs (127 to 128 atoms): 14 to 136 s each on 16 vCPUs (AMD EPYC).", "r²SCAN single point, with a search for lower electronic states, in our DFT code (128 atoms): 438 s on 16 vCPUs (AMD EPYC).", "PBEsol single point, with a search for lower electronic states, in our DFT code, 21 runs (127 to 128 atoms): 16 to 31 s each on one H200.", "RPBE single point, with a search for lower electronic states, in our DFT code, 21 runs (127 to 128 atoms): 16 to 25 s each on one H200.", "r²SCAN vibrations in our DFT code, 4 runs (127 to 128 atoms): 17 to 1,356 s each on one H200.", "search for forms and paths on a learned potential (127 atoms): 871 s on 16 vCPUs (AMD EPYC).", "r²SCAN single points on proposed structures in our DFT code, 6 runs (127 atoms): 210 to 450 s each on 16 vCPUs (AMD EPYC).", "r²SCAN climbing-image elastic band in our DFT code, 6 runs (127 atoms): 655 to 1,268 s each on 16 vCPUs (AMD EPYC).", "r²SCAN relaxation in our DFT code, 3 runs (127 atoms): 9 to 13 s each on one H200.", "r²SCAN climbing-image elastic band in our DFT code, 4 runs (127 atoms): 28 to 50 s each on one H200.", "r²SCAN single point, with a search for lower electronic states, in our DFT code, 20 runs (127 atoms): 24 to 44 s each on one H200."]}